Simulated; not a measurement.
{"formula": "Fr2GeS3", "space_group": "C2/m", "property": "effective masses", "method": {"name": "r²SCAN+rVV10 without spin–orbit coupling or phonons, as the bare bands' conductivity masses, averaged over each edge's carriers at 300 K", "program": "The DFT code and BoltzTraP2 26.3.1"}, "notes": ["A carrier's mass is the harmonic mean over directions.", "The distance to the next band is the least at one k-point, among the states within 0.1 eV of the edge.", "Coordinates of k are in the reciprocal axes of the conventional cell.", "The remaining notes are on the crystal's structure and ground state.", "Rough estimates, from structures that learned potentials relaxed, put some other structures of this formula higher, and DFT didn't calculate them.", "Nearly all the compounds of Fr from which the hull is built are copies of like elements' compounds, so a missing competing phase is likelier than usual.", "The gap in r²SCAN+rVV10 is typically 20 to 30% too narrow, by our tests."], "caution": "Some of these results are doubtful; see the notes after them.", "values": {"electron_mass_mₑ": 1.8, "electron_masses_by_direction_mₑ": {"at 14° from [101]": 1.0, "at 8° from [10−1]": 2.7, "along b": 3.2}, "electron_density_of_states_mass_mₑ": 2.0, "effective_density_of_conduction_states_at_300_K_per_cm3": 7.3e+19, "conduction_bottom_at": "zone-boundary point k = (1, 0, −0.5)", "distance_to_the_next_conduction_band_eV": 0.43, "hole_mass_mₑ": 3.1, "hole_masses_by_direction_mₑ": {"along b": 1.8, "at 11° from a": 4.0, "at 11° from the normal to the ab plane": 6.0}, "hole_density_of_states_mass_mₑ": 3.2, "effective_density_of_valence_states_at_300_K_per_cm3": 1.4e+20, "valence_top_at": "Γ", "distance_to_the_next_valence_band_eV": 0.0}, "structure": {"cell": {"a": 13.885, "b": 7.286, "c": 10.062, "beta": 124.57}, "sites": [["Fr", "4i", 0.0784, 0, 0.3561], ["Fr", "4i", 0.2988, 0, 0.1832], ["Ge", "4i", 0.3861, 0, 0.8208], ["S", "4g", 0, 0.2703, 0], ["S", "4i", 0.2144, 0, 0.7763], ["S", "4i", 0.3917, 0, 0.6108]], "relaxed_in": "r²SCAN+rVV10", "starting_structure": "a guess, made by putting other elements into another crystal's structure, with its cell estimated from like compounds, by learned potentials and a fit to DFT's volumes"}, "ground_state": {"method": "r²SCAN+rVV10", "program": "dft", "energy_above_hull_meV_per_atom": 0, "magnetic_order": "none"}, "notes_on_the_results": {"on_the_method": {"known_error": "We have no test on bands as narrow as its holes', whose masses depend strongly on the functional, and whose real carriers often hop as small polarons, while in our tests the electrons' masses of 12 semiconductors were 8% off HSE06's."}}, "run_times": {"this_property": ["r²SCAN+rVV10 single point with band energies, 5 runs (12 atoms, 30 k-points): from 19 s (bands at 37 k-points) to 64 s (bands at 320 k-points) on 16 vCPUs (Intel Xeon), summing to 4.2 min.", "BoltzTraP2, band interpolation and Boltzmann transport (12 atoms, 9 bands, 534 irreducible k-points): 4 s on 4 vCPUs (AMD EPYC).", "Together these used 67 vCPU-minutes."]}}